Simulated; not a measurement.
{"material": "amorphous Si₉₃Sr₇ oxide", "family": "silicate, aluminate and oxynitride glasses", "design": {"Al": 0, "Mg": 0, "Sr": 7, "La": 0, "Y": 0, "Sc": 0, "Ta": 0, "Ti": 0, "nitrogen": 0}, "nominal_atomic_percent": {"Si": 31.74, "Sr": 2.39, "O": 65.87}, "method": "One small cell of this glass, which a learned potential quenched from the melt. r²SCAN in the DFT code relaxed the atoms without spin, in a cell whose volume the potential had set, and HSE06 was run on the result. A gap lies between a cell's highest filled and lowest empty levels at Γ, so tail and defect states count. The formation energy is from the elements' crystals and O₂ and N₂ molecules, with no correction. The quench is many orders of magnitude faster than any real melt's, and the glass has no hydrogen or pores, so a deposited film may be denser or lighter. This composition may crystallise or unmix when it is really melted.", "check_against_measurements": "None of these values has been checked against measurements.", "atoms_in_the_cell": {"O": 52, "Si": 25, "Sr": 2}, "shows_crystalline_order": false, "formation_energy_ev_per_atom": -2.946, "r2scan_gap_ev": 4.445, "hse06_gap_ev": 5.511, "relaxation": {"converged": true, "steps": 6, "energy_change_ev": -0.086, "largest_force_left_ev_per_angstrom": 0.057}, "structure_from_the_learned_potential": {"cubic_cell_side_angstrom": 10.635, "positions_angstrom": {"O": [[1.165, 0.543, 3.065], [0.879, 9.374, 7.591], [5.488, 5.537, 5.949], [5.522, 2.915, 1.604], [10.206, 0.701, 9.8], [4.803, 0.237, 5.166], [7.035, 1.239, 5.874], [1.708, 6.256, 1.731], [3.201, 5.978, 10.089], [6.999, 2.743, 3.749], [7.668, 1.231, 9.153], [2.873, 0.213, 9.019], [9.216, 2.478, 5.293], [0.681, 2.716, 1.462], [4.982, 2.879, 5.918], [7.622, 10.316, 0.696], [1.961, 2.926, 3.839], [0.874, 3.204, 6.265], [7.007, 5.067, 2.52], [0.716, 8.657, 2.79], [2.728, 8.613, 1.191], [3.314, 9.622, 6.851], [9.068, 8.841, 7.12], [3.219, 4.128, 1.212], [4.846, 8.005, 10.412], [8.712, 6.646, 1.334], [9.485, 4.872, 6.331], [2.807, 9.347, 4.332], [3.035, 4.582, 5.593], [0.718, 5.164, 4.51], [5.013, 1.112, 7.722], [4.842, 4.262, 3.728], [5.418, 0.169, 10.077], [4.261, 6.526, 1.811], [7.225, 9.228, 8.913], [9.501, 2.711, 7.966], [0.023, 7.25, 5.917], [8.353, 0.589, 3.528], [9.14, 2.933, 10.584], [0.171, 7.857, 0.384], [9.461, 4.281, 2.253], [5.016, 8.153, 5.654], [8.988, 6.197, 4.012], [0.248, 9.716, 5.13], [5.118, 9.005, 2.353], [4.075, 2.347, 10.017], [7.06, 7.228, 7.256], [4.608, 6.847, 7.994], [2.633, 8.212, 8.964], [3.149, 1.683, 1.813], [10.404, 5.184, 10.631], [8.914, 7.151, 9.288]], "Si": [[4.604, 4.334, 5.332], [9.2, 1.827, 9.333], [9.694, 6.685, 0.023], [9.895, 3.284, 6.524], [3.865, 7.267, 9.344], [3.101, 5.704, 1.056], [6.121, 3.789, 2.891], [5.458, 1.371, 6.2], [10.527, 8.795, 6.444], [1.716, 2.019, 2.546], [5.56, 6.98, 6.691], [4.02, 9.438, 5.437], [10.085, 5.906, 5.203], [7.984, 1.701, 4.599], [1.289, 9.74, 3.891], [4.331, 8.123, 1.354], [4.318, 0.957, 9.18], [1.352, 7.832, 1.526], [10.153, 3.781, 0.874], [7.04, 10.528, 9.866], [8.543, 5.586, 2.564], [2.375, 9.555, 8.14], [1.653, 3.959, 5.048], [4.011, 2.772, 0.938], [8.095, 8.09, 8.183]], "Sr": [[9.811, 10.607, 1.411], [6.127, 0.38, 2.406]]}}, "structure_relaxed_by_dft": {"cubic_cell_side_angstrom": 10.635, "positions_angstrom": {"O": [[1.171, 0.543, 3.066], [0.86, 9.378, 7.603], [5.474, 5.56, 5.959], [5.501, 2.918, 1.616], [10.191, 0.647, 9.755], [4.802, 0.239, 5.191], [7.039, 1.256, 5.867], [1.702, 6.225, 1.74], [3.186, 5.996, 10.086], [6.989, 2.732, 3.74], [7.671, 1.23, 9.127], [2.869, 0.223, 9.023], [9.217, 2.509, 5.284], [0.668, 2.7, 1.462], [4.973, 2.893, 5.894], [7.617, 10.346, 0.693], [1.941, 2.941, 3.834], [0.871, 3.221, 6.259], [7.002, 5.074, 2.51], [0.736, 8.643, 2.801], [2.749, 8.549, 1.201], [3.307, 9.613, 6.866], [9.065, 8.862, 7.118], [3.185, 4.118, 1.195], [4.851, 8.004, 10.431], [8.721, 6.638, 1.329], [9.488, 4.888, 6.332], [2.818, 9.365, 4.34], [3.027, 4.599, 5.585], [0.715, 5.181, 4.508], [5.0, 1.146, 7.716], [4.846, 4.289, 3.735], [5.418, 0.152, 10.047], [4.274, 6.496, 1.802], [7.237, 9.225, 8.926], [9.531, 2.699, 7.966], [0.004, 7.264, 5.901], [8.384, 0.595, 3.544], [9.151, 2.872, 10.59], [0.184, 7.837, 0.394], [9.444, 4.262, 2.239], [5.022, 8.171, 5.655], [8.99, 6.183, 3.998], [0.256, 9.729, 5.13], [5.139, 8.973, 2.387], [4.079, 2.336, 10.028], [7.068, 7.231, 7.247], [4.603, 6.897, 8.0], [2.616, 8.238, 9.001], [3.141, 1.687, 1.818], [10.392, 5.158, 10.618], [8.931, 7.162, 9.287]], "Si": [[4.598, 4.355, 5.332], [9.21, 1.79, 9.308], [9.703, 6.668, 0.014], [9.891, 3.301, 6.528], [3.861, 7.291, 9.364], [3.094, 5.698, 1.047], [6.12, 3.787, 2.895], [5.466, 1.389, 6.195], [10.526, 8.805, 6.441], [1.708, 2.022, 2.544], [5.552, 7.004, 6.701], [4.021, 9.451, 5.457], [10.075, 5.911, 5.199], [7.997, 1.708, 4.6], [1.302, 9.74, 3.893], [4.366, 8.092, 1.376], [4.32, 0.956, 9.171], [1.364, 7.805, 1.533], [10.132, 3.758, 0.863], [7.047, 10.542, 9.859], [8.54, 5.575, 2.551], [2.36, 9.568, 8.154], [1.642, 3.973, 5.048], [4.004, 2.77, 0.942], [8.096, 8.098, 8.181]], "Sr": [[9.811, 10.586, 1.37], [6.165, 0.343, 2.449]]}}, "run_times": ["a learned potential's quench at 7 K/ps in LAMMPS, 4 melts to a run, 4 runs (399 to 401 atoms): 3,899 to 3,991 s each on 4 vCPUs (AMD EPYC).", "a learned potential's quench of 6 small cells in LAMMPS (79 atoms): 192 s on 4 vCPUs (AMD EPYC).", "r²SCAN relaxation, 6 runs (79 atoms): 38 to 92 s each on 16 vCPUs (AMD EPYC, Intel Xeon).", "r²SCAN single point, 6 runs (79 atoms): 9 to 15 s each on 16 vCPUs (Intel Xeon).", "HSE06 single point, 6 runs (79 atoms): 19 to 37 s each on 16 vCPUs (Intel Xeon)."]}